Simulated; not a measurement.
{"formula": "KNa3RuO5", "space_group": "C2/m", "property": "magnetic ground state among collinear orders", "method": {"name": "r²SCAN", "program": "dft", "known_error": "On insulators without a U in our tests, it told rightly whether a magnet has a net moment or is an antiferromagnet in 124 of 135, missed measured ordered moments by 0.4 μB on average, and gave an order to 9 of 22 that really have none. Its competing phases and elements may have used any of our builds. Put on one zero, their energies agreed within 0.13 meV per atom in nine of ten, but about one magnetic run in fifty ended in another state."}, "notes": ["The moments are spins alone, and a site's is that within a sphere whose radius is about 0.4 of its atom's shortest bond. That holds only a third to three quarters of a 4d or 5d ion's spin.", "A label such as O1 counts that element's sites, in the structure's order."], "caution": "Some of these results are doubtful; see the notes after them.", "values": {"magnetic_order": "antiferromagnetic", "kind_of_order_is_decided_in_this_method": true, "net_moment_μB_per_formula_unit": 0.0, "site_moments_μB": {"Ru": [0.86, -0.86], "O1": [0.23, -0.23], "O2": [0.06, -0.06], "O3": [0.23, -0.23]}, "list_of_orders": [{"order": "the ground state's order (spins opposed in all of the Ru–Ru pairs at 5.07 Å, none at 5.61 Å and all at 5.80 Å)", "energy_meV_per_magnetic_atom": -14.9}, {"order": "spins opposed in none of the Ru–Ru pairs at 5.07 Å, none at 5.61 Å and all at 5.80 Å", "energy_meV_per_magnetic_atom": -14.7}, {"order": "spins opposed in all of the Ru–Ru pairs at 5.07 Å, all at 5.61 Å and all at 5.80 Å", "energy_meV_per_magnetic_atom": -11.8}, {"order": "spins opposed in none of the Ru–Ru pairs at 5.07 Å, all at 5.61 Å and all at 5.80 Å", "energy_meV_per_magnetic_atom": -11.6}, {"order": "parallel spins", "energy_meV_per_magnetic_atom": 0}]}, "structure": {"cell": {"a": 8.931, "b": 7.393, "c": 9.002, "beta": 104}, "sites": [["K", "4g", 0, 0.2492, 0], ["Na", "4i", 0.31, 0, 0.2248], ["Na", "8j", 0.0962, 0.2441, 0.3849], ["Ru", "4i", 0.1915, 0, 0.7587], ["O", "4i", 0.025, 0, 0.238], ["O", "4i", 0.2452, 0, 0.9631], ["O", "4i", 0.4074, 0, 0.7523], ["O", "8j", 0.1645, 0.215, 0.6556]], "relaxed_in": "r²SCAN", "starting_structure": "a guess, made by putting other elements into another crystal's structure, and relaxing or resizing it with learned potentials"}, "ground_state": {"method": "r²SCAN", "program": "dft", "energy_above_hull_meV_per_atom": 0}, "notes_on_the_results": {"notes": ["By their coarse meshes of k-points, the list's energies can be several meV off.", "Spins are opposed in all of the Ru–Ru pairs at 5.07 Å and in none at 5.61 Å. The spins form alternating (011) layers, 2.8 Å apart.", "This is the lowest state found from 13 collinear starts. The list's distances and energies, per Ru, are from rougher runs with fewer k-points, on the structure relaxed from parallel spins. With the full k-points, and relaxed only where that promised a gain, this state lies 14.9 meV per Ru below parallel spins. Relaxing this order promised next to no gain, so its structure is the one to which the parallel start relaxed. The list leaves out further states, from −8.0 up.", "Without a U, the gap in r²SCAN of a compound with moments on an open d shell can be several times too narrow.", "The ground state leaves out spin–orbit coupling, which is strong on Ru, and can change or remove the moments, and with them the order and any gap."]}}